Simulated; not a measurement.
{"formula": "Ti5Ga2Te2", "space_group": "Cmce", "property": "plasma frequency and Fermi velocity", "method": {"name": "r²SCAN", "program": "The DFT code and BoltzTraP2 26.3.1", "known_error": "In our tests on 28 metals, its plasma frequencies missed the measured ones by 13% in the median and were mostly too high, most of all in the magnets Fe and FeSn, at 1.7 and 2.6 times the measured."}, "notes": ["BoltzTraP2 interpolated the bands from 754 irreducible k-points. The sums over the Fermi surface are at 300 K, without spin–orbit coupling. The plasma frequency is Drude's, unscreened. All electrons are taken to have one mean free path λ, which isn't calculated. Correlations that make electrons heavier are left out.", "These are the figures of the magnetic order that is given, and can change much with that order."], "caution": "The crystal's structure or ground state is in some doubt; see the notes after the results.", "structure": {"cell": {"a": 13.723, "b": 6.942, "c": 6.915}, "sites": [["Ti", "4a", 0, 0, 0], ["Ti", "16g", 0.1248, 0.1651, 0.3333], ["Ga", "8f", 0, 0.1312, 0.63], ["Te", "8d", 0.2057, 0, 0]], "relaxed_in": "r²SCAN", "starting_structure": "a guess, made by putting other elements into another crystal's structure, and relaxing or resizing it with learned potentials"}, "values": {"plasma_frequency_eV": 1.4, "rms_fermi_velocity_1e5_m_per_s": 1.82, "resistivity_times_mean_free_path_1e-16_ohm_m2": 50.8, "lowest_plasma_frequency_eV": 1.1, "highest_plasma_frequency_eV": 1.66, "resistivity_times_mean_free_path_along_best_axis_1e-16_ohm_m2": 37.3, "resistivity_times_mean_free_path_along_worst_axis_1e-16_ohm_m2": 82.9}, "ground_state": {"method": "r²SCAN", "program": "dft", "energy_above_hull_meV_per_atom": 26, "magnetic_order": "antiferromagnetic"}, "notes_on_the_results": {"notes": ["The plasma frequency is 1.66 eV along a, 1.37 along b and 1.10 along c, with a root mean square of 1.40. On their own k-mesh, these sums have 0.41 states per eV and atom at the Fermi level.", "The resistivity times λ is 37.3 × 10⁻¹⁶ Ω m² along a, 49.7 along b and 82.9 along c, with a harmonic mean of 50.8.", "The remaining notes are on the crystal's structure and ground state.", "Only some starts reach its moments, and DFT often gives such a metal moments that the real one lacks, so this one's may not be real."]}, "run_times": {"this_property": ["r²SCAN single point with band energies, 8 runs (18 atoms, 300 k-points, spin-polarised): from 57 s (bands at 58 k-points) to 2.8 min (bands at 377 k-points) on 16 vCPUs (AMD EPYC), summing to 18 min.", "BoltzTraP2, band interpolation and Boltzmann transport, 4 runs (18 atoms): from 5 s (20 bands, 58 irreducible k-points) to 12 s (22 bands, 754 irreducible k-points) on 4 vCPUs (AMD EPYC), summing to 29 s.", "Together these used 4.7 vCPU-hours."]}}